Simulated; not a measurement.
{"material": "R3m GeTe(11-20) on P6₃/mmc BaAgP(10-12)", "family": "junctions of semiconductors and insulators", "design": {"substrate": "BaAgP", "film": "GeTe", "fit": 1}, "method": "One abrupt interface between two stoichiometric slabs in vacuum, at 0 K, with the film strained to the substrate. Indices are on the axes of each space group's standard setting. Each crystal was relaxed beforehand in r²SCAN+rVV10 in VASP. The learned potential PET-MAD ranked its faces and endings, and with D3 chose the arrangement, and but for magnetic metals and some other magnets set the film's thinning and inner displacements and each slab's far face, which DFT holds as they are. r²SCAN+rVV10 in our DFT code (PAW, 480 eV, dipole correction) relaxed up to 6 Å on each side of the interface, and the same atoms of each slab alone, for up to three pairs of endings. The values are those of the pair with the highest work of separation less the cost of its two cuts, which is the potential's less what the bare slabs gain in DFT. Band edges are those of the unstrained bulk crystals in HSE06, plus any spin–orbit shift, lined up by the atoms' potentials in each slab's middle, and followed to the interface along any field there. The spin–orbit shifts of GeTe are HSE06's own, on that build. They're how far the whole zone's edges move, against the mean potential, when the coupling is turned on. The spin–orbit shifts of BaAgP are from r²SCAN in VASP.", "check_against_measurements": {"summary": "The valence offsets were compared with published measurements on 103 pairs, whatever face was measured, and the conduction offsets on 40, many of them derived from measured gaps. They were 0.91 and 0.93 eV off (root mean square). Half of the valence offsets were within 0.38 eV, but 19 missed by over 1 eV, and the worst by 3.9 eV. Sorted afterwards, those with a face that is said to be made neutral by a partly filled plane, or with a warning of a field, did no better than predicting no change, and those with a gap of over 6 eV were about 1.2 eV off. The work and the dipole are unchecked. About a fifth of the library was added after this comparison: most of its magnets, ordered alloys and semimetals, every crystal of over 24 atoms, and those with Pr, Nd or a noble gas.", "properties": {"valence offset": {"bar": "missed, with a mean error in a change of 0.92 eV, against a bar of 0.35 and 1.76 for predicting no change", "least_change_taken_as_resolved": "0.95 eV"}, "conduction offset": {"bar": "missed, with a mean error in a change of 0.70 eV, against a bar of 0.35 and 1.42 for predicting no change", "least_change_taken_as_resolved": "0.95 eV"}}}, "known_limit": "Our DFT code often warns that a k-mesh, which is shifted off Γ, lacks the crystal's symmetry. For 107 bulk crystals with that warning, the HSE06 gaps were within 0.1 eV of VASP's. Its effect on the slabs is untested.", "warnings": ["Nothing tests how far the two crystals would react in time, or whether this interface could be grown. Other faces, endings or oxygen contents can give very different values."], "caution": "Some of these results are doubtful; see the notes after them.", "substrate": {"formula": "BaAgP", "space_group": "P6_3/mmc", "lattice_lengths_A": [4.484, 4.484, 8.865], "face": "(10-12)", "cells_in_the_ending": 1, "outer_planes_before_relaxing": "AgP, Ba₂ at 0.5 Å, AgP at 1.0 Å, AgP at 2.9 Å", "on_the_relaxed_bare_face": "each element's outermost atom lies at a depth of 0.0 Å for Ag, 0.0 Å for Ba and 0.1 Å for P", "hse06_gap_eV": 0.73, "r2scan_rvv10_gap_without_spin_orbit_coupling_eV": 0.39, "spin_orbit_coupling_included": true, "bare_ionisation_energy_eV": 3.18, "bare_electron_affinity_eV": 2.44}, "film": {"formula": "GeTe", "space_group": "R3m", "lattice_lengths_A": [4.177, 4.177, 10.751], "face": "(11-20)", "cells_in_the_ending": 1, "outer_planes_before_relaxing": "GeTe, GeTe at 2.1 Å", "on_the_relaxed_bare_face": "each element's outermost atom lies at a depth of 0.0 Å for Ge and 0.2 Å for Te", "note": "The lattice lengths are the unstrained crystal's, and the bare levels the strained film's.", "hse06_gap_eV": 0.6, "r2scan_rvv10_gap_without_spin_orbit_coupling_eV": 0.55, "spin_orbit_coupling_included": true, "bare_ionisation_energy_eV": 4.53, "bare_electron_affinity_eV": 3.93}, "fit": "2 cells of GeTe(11-20) on 1 of BaAgP(10-12), with [1-10-1] along [1-210], in 52.8 Å² and 92 atoms; the film is strained by +4.7% and −2.7% in the plane and −1.6% along its normal", "values": {"valence_offset_eV": 0.12, "conduction_offset_eV": -0.02, "work_of_separation_J_per_m2": 1.13, "shortest_distance_across_A": 2.38, "interface_dipole_eV": 1.47, "alignment": "between types I and II, as the two conduction edges are nearly level"}, "standard_errors": {}, "definitions": {"valence_offset_eV": "The film's valence edge less the substrate's.", "conduction_offset_eV": "The film's conduction edge less the substrate's.", "work_of_separation_J_per_m2": "The energy to part the interface into two relaxed slabs, with the film still strained.", "shortest_distance_across_A": "The shortest distance between an atom of the substrate and one of the film.", "interface_dipole_eV": "How far joining raises the film's levels against the substrate's, from where a common vacuum level puts them."}, "search": ["the learned potential PET-MAD, with D3's dispersion, relaxed 32 placings, and has a work of separation of 1.17 J/m² for this one", "BaAgP ends, before relaxing and in one cell of its face, in AgP, Ba₂ at 0.5 Å, AgP at 1.0 Å, AgP at 2.9 Å", "GeTe ends, before relaxing and in one cell of its face, in GeTe, GeTe at 2.1 Å"], "other_endings": [], "bonding": "shortest distance across 2.38 Å (Ge–P, the film's atom first); contacts within 1.17 times their covalent radii and 0.7 Å of both atoms' shortest: Ge–P 1.9 per nm² at 2.38 Å, Ge–Ag 3.8 per nm² at 2.72–2.75 Å, Te–Ba 5.7 per nm² at 3.31–3.84 Å, Ge–Ba 1.9 per nm² at 3.34 Å", "structure": {"cell_A": [[4.484, 0.0, 0.0], [0.0, 11.785, 0.0], [0.0, 0.0, 57.6]], "symbols": "Ag P Ba Ba Ag P Ag P Ba Ba Ag P Ag P Ba Ba Ag P Ag P Ba Ba Ag P Ag P Ba Ba Ag P Ag P Ba Ba Ag P Ag P Ba Ba Ag P Ag P Ba Ba Ag P Ge Te Ge Te Ge Te Ge Te Ge Te Ge Te Ge Te Ge Te Ge Te Ge Te Ge Te Ge Te Ge Te Ge Te Ge Te Ge Te Ge Te Ge Te Ge Te Ge Te Ge Te Ge Te", "substrate_atoms": 48, "positions_from_the_learned_potential_A": [[2.24, 2.5, 6.82], [0.0, 8.08, 6.8], [2.24, 5.83, 6.83], [4.48, 11.4, 7.11], [2.25, 9.01, 7.47], [0.0, 3.05, 7.48], [0.0, 4.91, 9.37], [2.24, 10.85, 9.41], [4.48, 8.24, 9.98], [2.24, 2.37, 10.03], [0.0, 11.63, 10.45], [2.24, 5.68, 10.41], [2.24, 7.4, 12.4], [4.48, 1.51, 12.4], [2.24, 10.78, 12.88], [0.0, 4.88, 12.88], [2.24, 2.36, 13.37], [0.0, 8.26, 13.37], [4.48, 9.96, 15.32], [2.24, 4.07, 15.32], [0.0, 1.55, 15.8], [2.24, 7.44, 15.8], [0.0, 4.92, 16.29], [2.24, 10.82, 16.29], [2.24, 0.74, 18.24], [4.48, 6.63, 18.24], [2.24, 4.11, 18.72], [0.0, 10.0, 18.72], [2.24, 7.48, 19.21], [0.0, 1.59, 19.21], [4.48, 3.3, 21.16], [2.24, 9.19, 21.16], [0.0, 6.67, 21.65], [2.24, 0.78, 21.65], [0.0, 10.04, 22.13], [2.24, 4.15, 22.13], [2.26, 5.84, 24.09], [4.46, 11.76, 24.06], [2.25, 9.2, 24.55], [4.47, 3.35, 24.59], [2.2, 0.79, 25.05], [0.04, 6.7, 25.04], [0.07, 8.33, 27.04], [2.19, 2.62, 26.86], [4.36, 11.7, 27.5], [2.44, 5.89, 27.51], [4.4, 3.08, 28.19], [2.29, 9.33, 27.73], [0.96, 9.52, 50.46], [0.95, 0.96, 50.8], [3.39, 0.83, 48.94], [3.14, 9.76, 48.71], [1.25, 9.55, 46.53], [0.93, 0.9, 46.64], [3.57, 0.84, 44.57], [3.21, 9.69, 44.57], [1.33, 9.68, 42.51], [0.97, 0.85, 42.51], [3.57, 0.84, 40.46], [3.21, 9.69, 40.46], [1.33, 9.68, 38.4], [0.97, 0.85, 38.4], [3.57, 0.84, 36.35], [3.21, 9.69, 36.35], [1.31, 9.65, 34.19], [1.07, 0.86, 34.37], [3.69, 0.94, 32.27], [3.12, 9.64, 32.09], [1.25, 9.39, 29.88], [1.28, 0.96, 30.35], [0.96, 3.62, 50.46], [0.95, 6.86, 50.8], [3.39, 6.73, 48.94], [3.14, 3.87, 48.71], [1.25, 3.65, 46.53], [0.93, 6.8, 46.64], [3.57, 6.73, 44.57], [3.21, 3.8, 44.57], [1.33, 3.78, 42.51], [0.97, 6.74, 42.51], [3.57, 6.73, 40.46], [3.21, 3.8, 40.46], [1.33, 3.78, 38.4], [0.97, 6.74, 38.4], [3.57, 6.73, 36.35], [3.21, 3.8, 36.35], [1.3, 3.76, 34.23], [0.89, 6.74, 34.26], [3.39, 6.8, 32.24], [3.3, 3.76, 32.3], [2.14, 3.4, 29.71], [0.6, 6.71, 30.11]], "relaxed_positions_A": [[2.24, 2.5, 6.82], [0.0, 8.08, 6.8], [2.24, 5.83, 6.83], [4.48, 11.4, 7.11], [2.25, 9.01, 7.47], [0.0, 3.05, 7.48], [0.0, 4.91, 9.37], [2.24, 10.85, 9.41], [4.48, 8.24, 9.98], [2.24, 2.37, 10.03], [0.0, 11.63, 10.45], [2.24, 5.68, 10.41], [2.24, 7.4, 12.4], [4.48, 1.51, 12.4], [2.24, 10.78, 12.88], [0.0, 4.88, 12.88], [2.24, 2.36, 13.37], [0.0, 8.26, 13.37], [4.48, 9.96, 15.32], [2.24, 4.07, 15.32], [0.0, 1.55, 15.8], [2.24, 7.44, 15.8], [0.0, 4.92, 16.29], [2.24, 10.82, 16.29], [2.24, 0.74, 18.24], [4.48, 6.63, 18.24], [2.24, 4.11, 18.72], [0.0, 10.0, 18.72], [2.24, 7.48, 19.21], [0.0, 1.59, 19.21], [4.48, 3.3, 21.16], [2.24, 9.19, 21.16], [0.0, 6.67, 21.65], [2.24, 0.78, 21.65], [0.0, 10.04, 22.13], [2.24, 4.15, 22.13], [2.26, 5.83, 24.09], [4.46, 11.75, 24.08], [2.25, 9.2, 24.54], [4.48, 3.34, 24.57], [2.2, 0.79, 25.06], [0.04, 6.68, 25.04], [0.06, 8.32, 27.04], [2.19, 2.62, 26.87], [4.36, 11.66, 27.52], [2.42, 5.9, 27.49], [4.39, 3.07, 28.17], [2.28, 9.3, 27.75], [0.95, 9.53, 50.47], [0.94, 0.98, 50.81], [3.38, 0.85, 48.95], [3.13, 9.77, 48.72], [1.24, 9.56, 46.54], [0.92, 0.92, 46.65], [3.56, 0.85, 44.58], [3.2, 9.7, 44.58], [1.32, 9.69, 42.52], [0.96, 0.87, 42.52], [3.56, 0.85, 40.47], [3.2, 9.7, 40.47], [1.32, 9.69, 38.41], [0.96, 0.87, 38.41], [3.56, 0.85, 36.36], [3.2, 9.7, 36.36], [1.32, 9.65, 34.21], [1.05, 0.85, 34.38], [3.71, 0.92, 32.27], [3.12, 9.67, 32.11], [1.24, 9.35, 29.89], [1.27, 0.97, 30.35], [0.95, 3.64, 50.47], [0.94, 6.87, 50.81], [3.38, 6.74, 48.95], [3.13, 3.88, 48.72], [1.24, 3.67, 46.54], [0.92, 6.81, 46.65], [3.56, 6.74, 44.58], [3.2, 3.81, 44.58], [1.32, 3.8, 42.52], [0.96, 6.76, 42.52], [3.56, 6.74, 40.47], [3.2, 3.81, 40.47], [1.32, 3.8, 38.41], [0.96, 6.76, 38.41], [3.56, 6.74, 36.36], [3.2, 3.81, 36.36], [1.32, 3.75, 34.25], [0.89, 6.76, 34.28], [3.4, 6.77, 32.27], [3.28, 3.79, 32.3], [2.13, 3.41, 29.71], [0.6, 6.68, 30.14]], "largest_force_eV_per_A": 0.057}, "notes_on_the_results": {"warnings": ["The joined cell has next to no gap in r²SCAN, so the offsets depend on how the states there are filled.", "Alone, the slab of GeTe has rearranged, moving an atom of Ge by 1.6 Å, much as in the joined cell. Its bare levels are that slab's, and the work is measured against it.", "The comparison with measurements had no search of the whole zone, and took every spin–orbit shift from r²SCAN, so it doesn't test how the edges of GeTe are found here."]}, "run_times": ["structure search with the learned potential PET-MAD and D3 (92 atoms): 149 s on 16 vCPUs (AMD EPYC).", "r²SCAN+rVV10 potentials and edges of a bulk crystal in our DFT code, 2 runs (2 to 6 atoms): 8 to 11 s each on 16 vCPUs (AMD EPYC).", "HSE06 band edges of a bulk crystal in our DFT code, 2 runs (2 to 6 atoms): 8 to 11 s each on 16 vCPUs (AMD EPYC).", "r²SCAN+rVV10 relaxation of a slab in our DFT code, 3 runs (44 to 92 atoms): 46 to 389 s each on 16 vCPUs (AMD EPYC, Intel Xeon).", "r²SCAN+rVV10 single point of a slab in our DFT code, 3 runs (44 to 92 atoms): 49 to 178 s each on 16 vCPUs (Intel Xeon).", "HSE06 band edges of BaAgP, at listed points and over the zone, in our DFT code (6 atoms): 13 s on 16 vCPUs (AMD EPYC).", "HSE06 band edges of GeTe, at listed points and over the zone, in our DFT code (2 atoms): 11 s on 16 vCPUs (AMD EPYC).", "HSE06 band edges of GeTe over the zone, without and with spin–orbit coupling, each started from r²SCAN, in our DFT code (2 atoms): 110 s on 16 vCPUs (Intel Xeon)."]}